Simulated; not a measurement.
{"series": "Adsorption of the methylaluminium chlorides on fluorinated anatase TiO₂(101), with 5.2 terminal F and 5.2 bridging F per nm², beyond DFT", "what_changes": "the number of Cl", "about": "These values are gathered from the members' own records, and the series may have further members that aren't given here. A pair of members is compared in the methods that have both. The methods disagree on it if two put it in opposite orders, each by more than any stated margin, and it's otherwise too close to tell if one is within that margin. Signs are counted likewise. A percentage is null where the mean size is within the margin. Agreement between methods doesn't show that they're right.", "quantities": [{"quantity": "adsorption energy, in eV", "methods_and_checks": ["Plane-wave PAW DFT, with one adsorbate in a periodic slab's cell. A learned potential proposed the poses, r²SCAN+rVV10 relaxed the best, and the other functionals took its lowest structure, which they relaxed again on metals and left as it was elsewhere, so another form may be lower in them. Each value is for the lowest structure found in which the adsorbate stays whole, counted from the clean slab and the free adsorbate, and is negative for binding. A member that reacted in every start, or in effect in its lowest structure, is missing. Reactions weren't searched for and no barrier was calculated, so a member with no remark on a lower product may be only metastable too. Members can also differ in their cell, as each one's coverage shows, and unlike surfaces in their slab's thickness and in how fully they're ended. The methods beyond DFT are single points on r²SCAN+rVV10's structures. The RPA takes the whole slab and PBEsol's orbitals, and rSE adds renormalised single excitations. A CCSD(T)-corrected value is RPA+rSE's on the slab, or failing that r²SCAN+rVV10's, plus CCSD(T)'s difference from it on a capped cluster."], "members": [{"member": "AlMe2Cl", "note": "0.9 per nm²; Cl bonded to the surface's Ti at 2.37 Å, with 1 Ti–F bond of the slab opened; counted from the monomer, though its vapour can be largely dimers; in r²SCAN+rVV10 its class is unchecked against measurements; in RPA+rSE its class is unchecked against measurements", "RPA+rSE": -1.0, "RPA": -0.7, "r²SCAN+rVV10": -0.86, "rev-vdW-DF2": -0.64, "RPBE-D3": -0.54, "HSE06-D3": -0.81, "ωB97M-V": -0.76}, {"member": "AlCl3", "note": "0.9 per nm²; Al bonded to the surface's F at 1.85 Å; counted from the monomer, though its vapour can be largely dimers; in r²SCAN+rVV10 its class is unchecked against measurements; in RPA+rSE its class is unchecked against measurements", "RPA+rSE": -1.02, "RPA": -0.83, "r²SCAN+rVV10": -1.0, "rev-vdW-DF2": -0.76, "RPBE-D3": -0.77, "HSE06-D3": -1.07, "ωB97M-V": -0.97}], "agreement": {"margin": 0.05, "all methods": {"on_each_member's_sign": {"agree": 2, "disagree": 0}, "on_each_pair's_order": {"agree": 0, "disagree": 0, "too_close_to_tell": 1}}, "RPA against RPA+rSE": {"on_each_member's_sign": {"agree": 2, "disagree": 0}, "on_each_pair's_order": {"agree": 0, "disagree": 0, "too_close_to_tell": 1}, "mean_difference": 0.245, "mean_absolute_difference_as_percent_of_the_mean_size": 24.3, "mean_absolute_difference_in_changes_between_members_as_percent_of_their_mean_size": null}, "r²SCAN+rVV10 against RPA+rSE": {"on_each_member's_sign": {"agree": 2, "disagree": 0}, "on_each_pair's_order": {"agree": 0, "disagree": 0, "too_close_to_tell": 1}, "mean_difference": 0.08, "mean_absolute_difference_as_percent_of_the_mean_size": 7.9, "mean_absolute_difference_in_changes_between_members_as_percent_of_their_mean_size": null}, "rev-vdW-DF2 against RPA+rSE": {"on_each_member's_sign": {"agree": 2, "disagree": 0}, "on_each_pair's_order": {"agree": 0, "disagree": 0, "too_close_to_tell": 1}, "mean_difference": 0.31, "mean_absolute_difference_as_percent_of_the_mean_size": 30.7, "mean_absolute_difference_in_changes_between_members_as_percent_of_their_mean_size": null}, "RPBE-D3 against RPA+rSE": {"on_each_member's_sign": {"agree": 2, "disagree": 0}, "on_each_pair's_order": {"agree": 0, "disagree": 0, "too_close_to_tell": 1}, "mean_difference": 0.355, "mean_absolute_difference_as_percent_of_the_mean_size": 35.1, "mean_absolute_difference_in_changes_between_members_as_percent_of_their_mean_size": null}, "HSE06-D3 against RPA+rSE": {"on_each_member's_sign": {"agree": 2, "disagree": 0}, "on_each_pair's_order": {"agree": 0, "disagree": 0, "too_close_to_tell": 1}, "mean_difference": 0.07, "mean_absolute_difference_as_percent_of_the_mean_size": 11.9, "mean_absolute_difference_in_changes_between_members_as_percent_of_their_mean_size": null}, "ωB97M-V against RPA+rSE": {"on_each_member's_sign": {"agree": 2, "disagree": 0}, "on_each_pair's_order": {"agree": 0, "disagree": 0, "too_close_to_tell": 1}, "mean_difference": 0.145, "mean_absolute_difference_as_percent_of_the_mean_size": 14.4, "mean_absolute_difference_in_changes_between_members_as_percent_of_their_mean_size": null}}}]}